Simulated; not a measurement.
{"formula": "Ca3Lu4O9", "space_group": "R3", "property": "surface energy and band edges", "of": {"face": "(0 1 -1 2)", "terminations": ["O, with Ca at 0.21 Å, O at 0.70 Å, Lu at 0.84 Å and O at 1.15 Å beneath it as cut", "O, with Ca at 0.26 Å beneath it as cut"]}, "method": {"name": "r²SCAN on a slab", "program": "dft"}, "notes": ["The cut breaks 10.0 Ca–O (2.29 to 2.71 Å) and 6.0 Lu–O (2.15 to 2.17 Å) bonds per nm², for the two new faces together.", "The slab's two sides differ, so its energy and stress are their means, and any pair of numbers is in the order of the terminations.", "The slab is bare and stoichiometric. A learned potential (PET-OMat) chose its cut.", "The remaining notes are on the crystal's structure and ground state.", "The gap in r²SCAN is typically 20 to 30% too narrow, by our tests."], "caution": "Some of these results are doubtful; see the notes after them.", "structure": {"cell": {"a": 5.705, "c": 24.493}, "sites": [["Ca", "3a", 0, 0, 0], ["Ca", "3a", 0, 0, 0.1749], ["Ca", "3a", 0, 0, 0.5614], ["Lu", "3a", 0, 0, 0.3054], ["Lu", "3a", 0, 0, 0.4308], ["Lu", "3a", 0, 0, 0.7431], ["Lu", "3a", 0, 0, 0.8702], ["O", "9b", 0.0246, 0.7167, 0.3701], ["O", "9b", 0.0585, 0.3444, 0.4793], ["O", "9b", 0.0575, 0.7159, 0.919]], "relaxed_in": "r²SCAN", "starting_structure": "a guess, made by putting other elements into another crystal's structure, and relaxing or resizing it with learned potentials", "slab": {"atoms": 80, "thickness_A": 22.9, "surface_cell": {"a": 5.71, "b": 8.8, "gamma": 90.0}}}, "values": {"mean_surface_energy_J_per_m2": null, "ionisation_energy_eV": null, "electron_affinity_eV": null}, "ground_state": {"method": "r²SCAN", "program": "dft", "energy_above_hull_meV_per_atom": 96, "magnetic_order": "none"}, "notes_on_the_results": {"notes": ["As cut, the slab has an electric field inside, from a polar cut or from charge that passes between its sides, and it wasn't relaxed. Another termination of this face needn't have one. Such a field tilts a slab's levels, and makes its energy depend on its thickness. So its figures are unreliable, and none is given as a value."], "on_the_method": {"known_error": "None applies, since it gives no value."}}, "run_times": {"this_property": ["The learned potential PET-OMat, first guess at the structure, which DFT may not use (16 atoms): 6 s on 4 vCPUs (AMD EPYC).", "The learned potential PET-OMat, screening and relaxations of candidate slabs, 6 runs (at most 128 atoms): from 92 s (1 face) to 7.6 min (15 faces) on 16 vCPUs, summing to 22 min.", "r²SCAN single point, 26 runs: from 26 s (32 atoms, 36 k-points) to 15 min (80 atoms, 70 k-points, cell with vacuum) on 16 vCPUs, summing to 2.3 h.", "r²SCAN single point, 6 runs (16 atoms): from 31 s (48 k-points) to 62 s (72 k-points) on 4 vCPUs (Intel Xeon), summing to 4.3 min.", "r²SCAN single point (192 atoms, 20 k-points, cell with vacuum): 37 min on 32 vCPUs (Intel Xeon).", "r²SCAN single point with band energies, 2 runs (16 atoms, bands at 1 k-point): 12 s (32 k-points) and 16 s (25 k-points) on 4 vCPUs (Intel Xeon).", "HSE06 single point with band energies (16 atoms, 25 k-points, bands at 1 k-point): 28 s on 16 vCPUs (Intel Xeon).", "Together these used 62 vCPU-hours.", "These runs were for 10 cuts of its faces together."]}}